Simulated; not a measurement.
{"subject": "Diffusion of the Ir vacancy along the coincidence interface of IrAl(110) with O-terminated α-quartz SiO2(0001)", "series": ["Vacancies, alone or with a guest, diffusing along the coincidence interface of IrAl(110) with O-terminated α-quartz SiO2(0001), in which the moving element changes", "Diffusion of the Ir vacancy along interfaces of IrAl (CsCl type), in which the liner or cap changes"], "method": "Plane-wave PAW r²SCAN, at a cutoff of 570 eV, with no spin–orbit coupling, zero-point energy, tunnelling or entropy. The periodic cell has 228 sites and one defect, 8.5 Å from its images. Its size is fixed, as are the atoms at its second interface, 12.9 Å away through the IrAl and 11.5 Å on the other side. The perfect crystal's cell has 128 sites, and meshes that are about as dense. The perfect crystal's lowest form was also relaxed in r²SCAN in a cell of 432 sites. That changes its lowest energy by -0.14 eV in r²SCAN, and the segregation energies count from there. PBEsol and RPBE take r²SCAN's change. The perfect crystal's barriers are still the smaller cell's. A learned potential proposed the defect's forms and the hops between them, some of several atoms at once, from 4.5 Å into the IrAl, where heights are negative, to 1.0 Å beyond the interface. An optimiser of ours then relaxed on r²SCAN's forces the forms that might be lowest, and the forms and saddles of the lowest routes, aiming at 0.03 eV/Å, on 3 k-points and with a Gaussian smearing of 0.25 eV. Those runs had no spin. For some lesser hop it found only a path that stays under the route's top, and no saddle. Hops in which atoms pass from site to site in a ring round the cell, or that take an antisite about half its width from the rest of the defect, were left out. Each relaxed hop was traced from end to end, in steps that move no atom by more than about 1 Å, so a short one may have no points but its ends and its top. No frequencies were calculated. Each energy is a single point on 19 k-points, with a search for lower electronic states, extrapolated from a smearing of 0.15 eV. There the program solves a few k-points and interpolates to the rest, and the search's trials take a coarser mesh. The other methods are such single points on r²SCAN's deciding structures, on 19 k-points, scaled to their own volume of IrAl: PBEsol (510 eV, lengths × 0.9984) and RPBE (510 eV, lengths × 1.0128). Lengths, charges and moments are r²SCAN's. A route is a chain of hops that carries the defect on without end, at least partly along the named direction, and its migration barrier is its highest point over that defect's lowest form. Either element could hop into the vacancy, making antisites near it (up to three in the search's starts), so the defect is any such group that lacks one Ir atom, and it travels whole. Routes that need a second vacancy are left out. The clean interface has the crystal's composition, and a strongly bound defect may mean that a real one doesn't. Each migration barrier counts from the lowest state in its own cell, so where the interface binds the mover it can have a higher one than the crystal and still carry more.", "known_errors": "In random cases without a gap, a second search, twice as hard and on another potential, changed the easiest direction's value by 0.03 eV on average (2% of the mean value), and by over 0.1 eV in 4 of 32, and the other direction's by 0.02 eV on average (1% of the mean value), and by over 0.1 eV in 3 of 32. In tests, mostly of metals' grain boundaries, a new search in a cell of about twice the area changed the easiest direction's value by 0.15 eV on average (8% of the mean value), and by over 0.1 eV in 7 of 12, and the other direction's by 0.13 eV on average (6% of the mean value), and by over 0.1 eV in 3 of 11. One ordered boundary or interface at 0 K isn't a real one, which is more disordered and has many routes. Perfect IrAl is barely stable against vacancies, and in r²SCAN slightly unstable. ", "lab_check": "This sort missed its lab check, of activation energies along wires' interfaces. Differences between liners or caps were off by 0.39 eV, or 128% of their measured size. Real liners and caps are often amorphous, and ours are crystals.", "clean_interface": {"method": "r²SCAN", "surface_cells_of_wire_and_partner": [10, 6], "angle_between_their_shortest_lattice_vectors_deg": 0.0, "wire_strain_percent": 0, "partner_principal_strains_percent": [1.4, -0.6], "wire_thickness_A": 12.9, "partner_thickness_A": 11.5, "wire_atoms_in_a_full_layer": 20, "wire_atoms_added_at_the_interface": 6, "wires_outer_layers": [{"atoms": 6, "spacing_from_the_partners_first_layer_A": 0.51}, {"atoms": 20, "spacing_from_the_partners_first_layer_A": 2.4}], "pairs_across_the_interface": {"Al-O": {"shortest_A": 1.7, "within_2.24_A": {"pairs_per_nm2": 14.2, "mean_A": 1.84}}, "Al-Si": {"shortest_A": 3.0}, "Ir-O": {"shortest_A": 3.05}, "Ir-Si": {"shortest_A": 4.02}}, "work_of_parting_one_layer_within_the_wire_J_m2": 3.75, "partner": "Every layer of it has distorted, by 0.19 to 1.0 Å.", "found_by": "learned potentials' searches over translations and the number of the wire's formula units, with the lowest forms relaxed in r²SCAN. The orientation and termination were chosen, and the interface was kept sharp.", "antisites": "The clean interface already has Ir on sites of the crystal's Al (1.3 to 1.4 Å from the plane). Sites here are named by their atoms in the clean cell. So a guest or vacancy in such an atom's place is really on the other sublattice, and its binding includes that antisite's removal, while the other element in its place restores the crystal's order."}, "in_the_perfect_crystal": [{"defect": "the Ir vacancy", "searched": {"PET-MAD": {"starts": 131, "forms": 63, "paths": 118}, "r²SCAN": {"forms": 9, "paths": 2, "further_tops_looked_at": 1}}, "forms": [{"form": "A", "emptiest_Ir_site_before_it_was_emptied": {"neighbours_A": {"Al": [2.59, 2.59, 2.59, 2.59, 2.59, 2.59, 2.59, 2.59], "Ir": [2.99, 2.99, 2.99, 2.99, 2.99, 2.99]}, "next_atom_beyond_those_A": 4.23, "Voronoi_volume_A3": 13.4}, "nearest_atom_to_that_site_now_A": 2.45, "over_the_lowest_form_eV": {"r²SCAN": 0.0}}, {"form": "B", "antisites": ["Al on Ir, 5.0 Å from the empty site"], "element_of_the_empty_site": "Al", "emptiest_Al_site_before_it_was_emptied": {"neighbours_A": {"Ir": [2.59, 2.59, 2.59, 2.59, 2.59, 2.59, 2.59, 2.59], "Al": [2.99, 2.99, 2.99, 2.99, 2.99, 2.99]}, "next_atom_beyond_those_A": 4.23, "Voronoi_volume_A3": 13.4}, "nearest_atom_to_that_site_now_A": 2.6, "over_the_lowest_form_eV": {"r²SCAN": 2.89}}, {"form": "C", "antisites": ["Al on Ir, 3.0 Å from the empty site", "Ir on Al, 2.6 Å from the empty site"], "element_of_the_empty_site": "Ir", "emptiest_Ir_site_before_it_was_emptied": {"neighbours_A": {"Al": [2.59, 2.59, 2.59, 2.59, 2.59, 2.59, 2.59, 2.59], "Ir": [2.99, 2.99, 2.99, 2.99, 2.99, 2.99]}, "next_atom_beyond_those_A": 4.23, "Voronoi_volume_A3": 13.4}, "nearest_atom_to_that_site_now_A": 2.09, "over_the_lowest_form_eV": {"r²SCAN": 3.68}}, {"form": "D", "emptiest_Ir_site_before_it_was_emptied": {"neighbours_A": {"Al": [2.59, 2.59, 2.59, 2.59, 2.59, 2.59, 2.59, 2.59], "Ir": [2.99, 2.99, 2.99, 2.99, 2.99, 2.99]}, "next_atom_beyond_those_A": 4.23, "Voronoi_volume_A3": 13.4}, "nearest_atom_to_that_site_now_A": 1.66, "host_atoms_well_off_their_sites": 2, "over_the_lowest_form_eV": {"r²SCAN": 3.94}}, {"form": "E", "antisites": ["Al on Ir, 4.2 Å from the empty site", "Ir on Al, 5.0 Å from the empty site"], "element_of_the_empty_site": "Ir", "emptiest_Ir_site_before_it_was_emptied": {"neighbours_A": {"Al": [2.59, 2.59, 2.59, 2.59, 2.59, 2.59, 2.59, 2.59], "Ir": [2.99, 2.99, 2.99, 2.99, 2.99, 2.99]}, "next_atom_beyond_those_A": 4.23, "Voronoi_volume_A3": 13.4}, "nearest_atom_to_that_site_now_A": 2.34, "over_the_lowest_form_eV": {"r²SCAN": 4.22}}, {"form": "F", "antisites": ["Al on Ir, 2.6 Å from the empty site", "Al on Ir, 2.6 Å from the empty site"], "atoms_between_sites": ["Ir"], "element_of_the_empty_site": "Al", "emptiest_Al_site_before_it_was_emptied": {"neighbours_A": {"Ir": [2.59, 2.59, 2.59, 2.59, 2.59, 2.59, 2.59, 2.59], "Al": [2.99, 2.99, 2.99, 2.99, 2.99, 2.99]}, "next_atom_beyond_those_A": 4.23, "Voronoi_volume_A3": 13.4}, "nearest_atom_to_that_site_now_A": 2.13, "over_the_lowest_form_eV": {"r²SCAN": 4.38}}, {"form": "G", "antisites": ["Al on Ir, 5.2 Å from the empty site", "Ir on Al, 5.0 Å from the empty site"], "element_of_the_empty_site": "Ir", "emptiest_Ir_site_before_it_was_emptied": {"neighbours_A": {"Al": [2.59, 2.59, 2.59, 2.59, 2.59, 2.59, 2.59, 2.59], "Ir": [2.99, 2.99, 2.99, 2.99, 2.99, 2.99]}, "next_atom_beyond_those_A": 4.23, "Voronoi_volume_A3": 13.4}, "nearest_atom_to_that_site_now_A": 2.44, "over_the_lowest_form_eV": {"r²SCAN": 4.44}}, {"form": "H", "antisites": ["Al on Ir, 4.2 Å from the empty site", "Ir on Al, 2.6 Å from the empty site"], "element_of_the_empty_site": "Ir", "emptiest_Ir_site_before_it_was_emptied": {"neighbours_A": {"Al": [2.59, 2.59, 2.59, 2.59, 2.59, 2.59, 2.59, 2.59], "Ir": [2.99, 2.99, 2.99, 2.99, 2.99, 2.99]}, "next_atom_beyond_those_A": 4.23, "Voronoi_volume_A3": 13.4}, "nearest_atom_to_that_site_now_A": 2.11, "over_the_lowest_form_eV": {"r²SCAN": 4.57}}], "main_hops": [{"hop": 1, "between_forms": ["F", "C"], "atoms_that_move_A": [["Al", 2.06]], "Al_at_the_top": {"neighbours_A": {"Ir": [2.39, 2.51, 2.52], "Al": [2.45, 2.62, 2.62, 2.74, 2.84, 2.84]}, "next_atom_beyond_those_A": 3.13, "Voronoi_volume_A3": 15.0, "Bader_charge_e": 2.08}, "top_over_its_two_ends_eV": {"r²SCAN": [0.01, 0.71]}, "top_over_the_lowest_form_eV": {"r²SCAN": 4.39}}, {"hop": 2, "between_forms": ["A", "C"], "atoms_that_move_A": [["Al", 2.66], ["Ir", 2.1]], "Al_at_the_top": {"neighbours_A": {"Ir": [2.37, 2.79, 2.8, 2.83, 3.11, 3.11], "Al": [2.53, 2.62, 2.63, 2.65, 2.7, 2.7, 2.71]}, "next_atom_beyond_those_A": 4.07, "Voronoi_volume_A3": 13.6}, "top_over_its_two_ends_eV": {"r²SCAN": [4.77, 1.09]}, "top_over_the_lowest_form_eV": {"r²SCAN": 4.77}}], "lowest_route_in_any_direction": {"hops_in_a_repeat": 4, "repeat_A": 2.99, "highest_hop": 2, "migration_barrier_eV": {"r²SCAN": 4.77, "PBEsol": 4.57, "RPBE": 4.24}}}], "at_the_interface": [{"defect": "the Ir vacancy", "searched": {"PET-MAD": {"starts": 810, "forms": 296, "paths": 274}, "r²SCAN": {"forms": 22, "paths": 11, "further_tops_looked_at": 7}}, "forms": [{"form": "A", "antisites": ["Al on Ir, 4.4 Å from the empty site"], "element_of_the_empty_site": "Al", "emptiest_Al_site_before_it_was_emptied": {"height_A": -3.76, "neighbours_A": {"Ir": [2.5, 2.56, 2.56, 2.57, 2.58, 2.59, 2.6, 2.6]}, "next_atom_beyond_those_A": 2.93, "Voronoi_volume_A3": 13.3}, "nearest_atom_to_that_site_now_A": 2.41, "over_the_lowest_form_eV": {"r²SCAN": 0.0}}, {"form": "B", "antisites": ["Al on Ir, 3.2 Å from the empty site"], "element_of_the_empty_site": "Al", "emptiest_Al_site_before_it_was_emptied": {"height_A": -3.69, "neighbours_A": {"Ir": [2.5, 2.56, 2.57, 2.6, 2.61, 2.61, 2.61, 2.61]}, "next_atom_beyond_those_A": 2.94, "Voronoi_volume_A3": 13.5}, "nearest_atom_to_that_site_now_A": 2.33, "over_the_lowest_form_eV": {"r²SCAN": 0.18}}, {"form": "C", "antisites": ["Al on Ir, 4.3 Å from the empty site"], "element_of_the_empty_site": "Al", "emptiest_Al_site_before_it_was_emptied": {"height_A": -3.65, "neighbours_A": {"Ir": [2.49, 2.58, 2.6, 2.6, 2.61, 2.62, 2.63, 2.63]}, "next_atom_beyond_those_A": 2.95, "Voronoi_volume_A3": 13.7}, "nearest_atom_to_that_site_now_A": 2.35, "over_the_lowest_form_eV": {"r²SCAN": 0.3}}, {"form": "D", "antisites": ["Al on Ir, 4.3 Å from the empty site"], "element_of_the_empty_site": "Al", "emptiest_Al_site_before_it_was_emptied": {"height_A": -3.64, "neighbours_A": {"Ir": [2.53, 2.54, 2.58, 2.59, 2.59, 2.6, 2.63, 2.64]}, "next_atom_beyond_those_A": 2.95, "Voronoi_volume_A3": 13.6}, "nearest_atom_to_that_site_now_A": 2.4, "over_the_lowest_form_eV": {"r²SCAN": 0.39}}, {"form": "E", "antisites": ["Al on Ir, 4.3 Å from the empty site"], "element_of_the_empty_site": "Al", "emptiest_Al_site_before_it_was_emptied": {"height_A": -3.68, "neighbours_A": {"Ir": [2.49, 2.53, 2.57, 2.57, 2.59, 2.61, 2.63, 2.64], "Al": [2.95, 2.99, 3.0, 3.02, 3.03]}, "next_atom_beyond_those_A": 3.46, "Voronoi_volume_A3": 13.4}, "nearest_atom_to_that_site_now_A": 2.27, "over_the_lowest_form_eV": {"r²SCAN": 0.43}}, {"form": "F", "antisites": ["Al on Ir, 3.2 Å from the empty site"], "element_of_the_empty_site": "Al", "emptiest_Al_site_before_it_was_emptied": {"height_A": -3.67, "neighbours_A": {"Ir": [2.48, 2.55, 2.56, 2.58, 2.6, 2.61, 2.62, 2.65]}, "next_atom_beyond_those_A": 2.97, "Voronoi_volume_A3": 13.5}, "nearest_atom_to_that_site_now_A": 2.21, "over_the_lowest_form_eV": {"r²SCAN": 0.48}}, {"form": "G", "emptiest_Ir_site_before_it_was_emptied": {"height_A": -1.35, "neighbours_A": {"Ir": [2.63, 2.64, 2.66, 2.72, 2.75, 2.79], "Al": [2.65, 2.79, 2.85, 3.16, 3.17]}, "next_atom_beyond_those_A": 3.59, "Voronoi_volume_A3": 17.8}, "nearest_atom_to_that_site_now_A": 2.62, "over_the_lowest_form_eV": {"r²SCAN": 0.63}}, {"form": "H", "antisites": ["Al on Ir, 5.2 Å from the empty site"], "element_of_the_empty_site": "Al", "emptiest_Al_site_before_it_was_emptied": {"height_A": -1.56, "neighbours_A": {"Ir": [2.51, 2.57, 2.59, 2.59, 2.64, 2.67], "Al": [2.92, 3.02, 3.04, 3.05, 3.1]}, "next_atom_beyond_those_A": 3.6, "Voronoi_volume_A3": 17.4}, "nearest_atom_to_that_site_now_A": 2.58, "over_the_lowest_form_eV": {"r²SCAN": 0.66}}, {"form": "I", "emptiest_Ir_site_before_it_was_emptied": {"height_A": -3.76, "neighbours_A": {"Al": [2.51, 2.52, 2.58, 2.59, 2.6, 2.6], "Ir": [2.79, 2.8, 2.94, 2.95, 2.97, 2.98, 3.15, 3.22]}, "next_atom_beyond_those_A": 4.12, "Voronoi_volume_A3": 13.9}, "nearest_atom_to_that_site_now_A": 2.39, "over_the_lowest_form_eV": {"r²SCAN": 0.68}}, {"form": "J", "emptiest_Ir_site_before_it_was_emptied": {"height_A": -1.61, "neighbours_A": {"Al": [2.53, 2.56, 2.59, 2.59, 2.66, 2.72], "Ir": [2.64, 2.97, 2.97, 2.98, 3.02]}, "next_atom_beyond_those_A": 3.32, "Voronoi_volume_A3": 16.1}, "nearest_atom_to_that_site_now_A": 2.38, "over_the_lowest_form_eV": {"r²SCAN": 1.08}}, {"form": "K", "emptiest_Ir_site_before_it_was_emptied": {"height_A": -1.31, "neighbours_A": {"Al": [2.48, 2.55, 3.13, 3.14, 3.19], "Ir": [2.66, 2.67, 2.68, 2.7, 2.73, 2.8, 2.89], "O": [3.05]}, "next_atom_beyond_those_A": 3.77, "Voronoi_volume_A3": 15.0}, "nearest_atom_to_that_site_now_A": 2.35, "over_the_lowest_form_eV": {"r²SCAN": 1.19}}, {"form": "L", "emptiest_Ir_site_before_it_was_emptied": {"height_A": -1.7, "neighbours_A": {"Al": [2.42, 2.49, 2.54, 2.55, 2.58, 2.59, 2.84], "Ir": [2.95, 2.95, 2.97, 3.02]}, "next_atom_beyond_those_A": 3.44, "Voronoi_volume_A3": 14.8}, "nearest_atom_to_that_site_now_A": 2.26, "over_the_lowest_form_eV": {"r²SCAN": 1.24}}, {"form": "M", "emptiest_Ir_site_before_it_was_emptied": {"height_A": -1.29, "neighbours_A": {"Ir": [2.66, 2.66, 2.67, 2.67, 2.76, 2.79, 2.94], "Al": [2.67, 3.08, 3.15, 3.2, 3.22]}, "next_atom_beyond_those_A": 3.47, "Voronoi_volume_A3": 17.7}, "nearest_atom_to_that_site_now_A": 2.57, "over_the_lowest_form_eV": {"r²SCAN": 1.26}}, {"form": "N", "emptiest_Ir_site_before_it_was_emptied": {"height_A": -1.71, "neighbours_A": {"Al": [2.44, 2.48, 2.52, 2.54, 2.57, 2.68], "Ir": [2.76, 2.91, 2.94, 2.95, 3.02]}, "next_atom_beyond_those_A": 3.23, "Voronoi_volume_A3": 14.7}, "nearest_atom_to_that_site_now_A": 2.19, "over_the_lowest_form_eV": {"r²SCAN": 1.42}}, {"form": "O", "emptiest_Ir_site_before_it_was_emptied": {"height_A": -1.6, "neighbours_A": {"Al": [2.53, 2.55, 2.63, 2.67, 2.75], "Ir": [2.66, 2.68, 2.95, 2.99, 3.0, 3.06]}, "next_atom_beyond_those_A": 3.27, "Voronoi_volume_A3": 15.6}, "nearest_atom_to_that_site_now_A": 2.28, "over_the_lowest_form_eV": {"r²SCAN": 1.43}}, {"form": "P", "emptiest_Ir_site_before_it_was_emptied": {"height_A": -1.7, "neighbours_A": {"Al": [2.42, 2.49, 2.54, 2.55, 2.58, 2.59, 2.84], "Ir": [2.95, 2.95, 2.97, 3.02]}, "next_atom_beyond_those_A": 3.44, "Voronoi_volume_A3": 14.8}, "nearest_atom_to_that_site_now_A": 1.8, "host_atoms_well_off_their_sites": 3, "over_the_lowest_form_eV": {"r²SCAN": 3.49}}], "main_hops": [{"hop": 1, "between_forms": ["G", "K"], "atoms_that_move_A": [["Ir", 2.62], ["Ir", 2.57]], "Ir_at_the_top": {"height_A": -1.53, "neighbours_A": {"Ir": [2.38, 2.62, 2.67], "Al": [2.43, 2.51, 2.63]}, "next_atom_beyond_those_A": 3.2, "Voronoi_volume_A3": 16.6, "Bader_charge_e": -1.45, "moment_muB": 0.12}, "top_over_its_two_ends_eV": {"r²SCAN": [1.84, 1.29]}, "top_over_the_lowest_form_eV": {"r²SCAN": 2.48}}, {"hop": 2, "between_forms": ["M", "N"], "atoms_that_move_A": [["Ir", 2.61]], "Ir_at_the_top": {"height_A": -1.65, "neighbours_A": {"Al": [2.41, 2.45, 2.55, 2.79], "Ir": [2.59, 2.63]}, "next_atom_beyond_those_A": 3.24, "Voronoi_volume_A3": 19.3, "Bader_charge_e": -1.74, "moment_muB": 0.03}, "top_over_its_two_ends_eV": {"r²SCAN": [1.67, 1.51]}, "top_over_the_lowest_form_eV": {"r²SCAN": 2.93}}, {"hop": 3, "between_forms": ["O", "K"], "atoms_that_move_A": [["Ir", 2.61]], "Ir_at_the_top": {"height_A": -1.43, "neighbours_A": {"Al": [2.54, 2.55, 2.67], "Ir": [2.65, 2.65]}, "next_atom_beyond_those_A": 2.96, "Voronoi_volume_A3": 18.9, "Bader_charge_e": -1.28, "moment_muB": 0.29}, "top_over_its_two_ends_eV": {"r²SCAN": [1.56, 1.81]}, "top_over_the_lowest_form_eV": {"r²SCAN": 3.0}}, {"hop": 4, "between_forms": ["P", "L"], "atoms_that_move_A": [["Al", 2.12], ["Ir", 0.99], ["Al", 0.97]], "Al_at_the_top": {"height_A": -0.03, "neighbours_A": {"O": [1.76, 1.91]}, "next_atom_beyond_those_A": 2.85, "Voronoi_volume_A3": 16.8, "Bader_charge_e": 1.81, "moment_muB": 0.0}, "top_over_its_two_ends_eV": {"r²SCAN": [0.03, 2.29]}, "top_over_the_lowest_form_eV": {"r²SCAN": 3.53}}, {"hop": 5, "between_forms": ["P", "N"], "atoms_that_move_A": [["Ir", 2.24], ["Al", 1.12], ["Al", 0.88]], "Ir_at_the_top": {"height_A": -1.43, "neighbours_A": {"Al": [2.38, 2.39, 2.41, 2.54, 2.67]}, "next_atom_beyond_those_A": 3.31, "Voronoi_volume_A3": 17.2, "Bader_charge_e": -2.85, "moment_muB": -0.0}, "top_over_its_two_ends_eV": {"r²SCAN": [0.1, 2.17]}, "top_over_the_lowest_form_eV": {"r²SCAN": 3.59}}, {"hop": 6, "between_forms": ["J", "L"], "atoms_that_move_A": [["Ir", 3.13], ["Al", 1.38]], "Ir_at_the_top": {"height_A": -1.76, "neighbours_A": {"Al": [2.3, 2.31, 2.43, 2.47]}, "next_atom_beyond_those_A": 3.09, "Voronoi_volume_A3": 17.9, "Bader_charge_e": -2.67, "moment_muB": 0.0}, "top_over_its_two_ends_eV": {"r²SCAN": [2.58, 2.42]}, "top_over_the_lowest_form_eV": {"r²SCAN": 3.66}}], "lowest_route_along_[001]": {"hops_in_a_repeat": 8, "repeat_A": {"[001]": 14.97, "[1-10]": 0.0}, "highest_hop": 6, "migration_barrier_eV": {"r²SCAN": 3.66, "PBEsol": 3.42, "RPBE": 3.3}}, "lowest_route_along_[1-10]": {"hops_in_a_repeat": 3, "repeat_A": {"[001]": 0.0, "[1-10]": 8.47}, "highest_hop": 3, "migration_barrier_eV": {"r²SCAN": 3.0, "PBEsol": 2.76, "RPBE": 2.59}}}], "result": {"in the perfect crystal": {"migration_barrier_eV": {"r²SCAN": 4.77, "PBEsol": 4.57, "RPBE": 4.24}}, "along [001]": {"migration_barrier_eV": {"r²SCAN": 3.66, "PBEsol": 3.42, "RPBE": 3.3}}, "along [1-10]": {"migration_barrier_eV": {"r²SCAN": 3.0, "PBEsol": 2.76, "RPBE": 2.59}}, "segregation_energy_eV_negative_if_bound": {"r²SCAN": -0.31, "PBEsol": -0.17, "RPBE": -0.27}, "easiest_top_over_the_lowest_state_in_the_perfect_crystal_eV": {"r²SCAN": 2.68, "PBEsol": 2.59, "RPBE": 2.32}, "easiest_direction_less_the_perfect_crystal_eV": {"r²SCAN": -1.78, "PBEsol": -1.81, "RPBE": -1.65}, "agreement": "The methods agree on the sign. In r²SCAN, PBEsol and RPBE the migration barrier is lower along the interface. They span 0.16 eV, or 9% of the largest.", "with_the_segregation_energy_counted": {"about": "That difference plus the segregation energy is the change in the activation energy of the flux that this defect carries, while it's dilute and in equilibrium with the perfect crystal. A strongly bound one soon fills its sites, and then gains less. Another defect may carry more.", "easiest_direction_less_the_perfect_crystal_eV": {"r²SCAN": -2.09, "PBEsol": -1.99, "RPBE": -1.92}, "agreement": "The methods agree on the sign. In r²SCAN, PBEsol and RPBE that flux has a lower activation energy along the interface. They span 0.17 eV, or 8% of the largest."}, "log10_rates": {"about": "The common logarithm of (kT/h) exp(−E/kT), per second, with that migration barrier as E. The prefactor is assumed, and entropies and correlation are left out, so it may be off by a few powers of ten. It's for a defect that is already there.", "at_100_C": {"easiest direction": {"r²SCAN": -27.6, "PBEsol": -24.4, "RPBE": -22.1, "spread": 5.5}, "perfect crystal": {"r²SCAN": -51.5, "PBEsol": -48.8, "RPBE": -44.4, "spread": 7.1}}, "at_400_C": {"easiest direction": {"r²SCAN": -9.3, "PBEsol": -7.5, "RPBE": -6.2, "spread": 3.1}, "perfect crystal": {"r²SCAN": -22.6, "PBEsol": -21.1, "RPBE": -18.6, "spread": 4.0}}}}, "structures": {"of": "the Ir vacancy, at the interface, relaxed in r²SCAN", "cell_A": [[0.0, 8.4671, 0.0], [-14.9678, 0.0, 0.0], [-0.5509, -0.9643, 24.3807]], "interface_at_z_A": 12.19, "symbols": "Al Al Al Al Al Al Al Al Al Al Si Si Si Si Si Si O O O O O O O O O O O O Ir Ir Ir Ir Ir Ir Ir Ir Ir Ir Al Al Al Al Al Al Al Al Al Al Al Al Al Al Al Al Al Al Al Al Al Al Al Al Al Al Al Al Al Al Al Al Al Al Al Al Al Al Al Al Al Al Al Al Al Al Al Al Al Al O O O O O O O O O O O O Si Si Si Si Si Si O O O O O O O O O O O O Si Si Si Si Si Si O O O O O O O O O O O O Si Si Si Si Si Si O O O O O O O O O O O O Si Si Si Si Si Si O O O O O O O O O O O O Al Al Al Ir Ir Ir Ir Ir Ir Ir Ir Ir Ir Ir Ir Ir Ir Ir Ir Ir Ir Ir Ir Ir Ir Ir Ir Ir Ir Ir Ir Ir Ir Ir Ir Ir Ir Ir Ir Ir Ir Ir Ir Ir Ir Ir Ir Ir Ir Ir Ir Ir Ir Ir Ir", "lowest_form_A": [[4.18, -7.83, 24.22], [4.09, -3.41, 24.14], [7.1, -7.71, 24.37], [7.38, -3.42, 23.81], [10.08, -7.59, 23.8], [10.66, -2.52, 0.08], [13.04, -7.75, 24.34], [12.87, -3.31, 23.64], [0.79, -7.56, 23.6], [1.73, -2.67, 0.03], [0.24, -2.73, 21.72], [5.24, -2.66, 21.55], [10.26, -2.48, 21.78], [2.75, -6.89, 21.5], [7.68, -6.74, 21.75], [12.79, -6.76, 21.79], [1.25, -2.55, 22.99], [6.49, -2.48, 22.59], [11.62, -2.32, 22.66], [3.7, -6.8, 22.83], [9.06, -6.65, 22.62], [14.03, -6.82, 22.89], [3.99, -3.16, 22.41], [9.15, -2.93, 22.92], [13.97, -3.56, 22.31], [6.5, -6.99, 22.83], [11.67, -7.21, 22.92], [1.38, -7.52, 21.98], [3.05, -0.23, 0.2], [3.31, -4.6, 0.14], [6.31, -0.38, 0.15], [6.32, -4.42, 0.19], [9.28, -0.2, 0.21], [9.23, -4.55, 0.22], [12.12, -0.31, 0.22], [12.22, -4.42, 0.24], [0.27, -0.23, 0.21], [0.08, -4.5, 0.21], [4.73, -4.67, 2.14], [4.7, -0.45, 2.08], [7.7, -4.66, 2.18], [7.7, -0.46, 2.17], [10.7, -4.68, 2.2], [10.69, -0.42, 2.22], [13.67, -4.65, 2.23], [13.7, -0.45, 2.15], [1.73, -4.7, 2.1], [1.7, -0.43, 2.22], [4.71, -2.55, 4.26], [4.68, -6.78, 4.23], [7.66, -2.54, 4.28], [7.69, -6.78, 4.25], [10.68, -2.54, 4.27], [10.69, -6.78, 4.27], [13.7, -2.54, 4.28], [13.69, -6.77, 4.25], [1.72, -2.55, 4.28], [1.72, -6.77, 4.25], [4.69, -0.47, 6.41], [4.7, -4.62, 6.45], [7.67, -0.44, 6.42], [7.69, -4.66, 6.42], [10.71, -0.43, 6.43], [10.67, -4.66, 6.41], [13.68, -0.42, 6.44], [13.71, -4.66, 6.42], [1.73, -0.43, 6.43], [1.71, -4.65, 6.42], [4.68, -6.76, 8.51], [1.71, -2.54, 8.56], [7.65, -6.77, 8.44], [7.67, -2.56, 8.52], [10.71, -6.78, 8.51], [10.7, -2.52, 8.49], [13.67, -6.77, 8.52], [13.7, -2.51, 8.56], [1.75, -6.75, 8.5], [1.72, -8.85, 10.63], [4.7, -4.63, 10.58], [4.7, -0.47, 11.08], [10.41, -6.65, 12.57], [7.65, -8.87, 10.58], [7.76, -4.8, 11.1], [10.48, -0.54, 11.28], [13.92, -6.23, 12.86], [13.83, -8.84, 11.36], [1.63, -4.75, 11.09], [2.16, -2.55, 12.51], [1.91, -4.29, 12.96], [7.41, -4.27, 12.95], [12.77, -4.78, 13.8], [4.59, -8.48, 12.98], [10.13, -8.45, 13.06], [13.87, -8.16, 13.12], [2.76, -1.71, 13.88], [8.08, -1.57, 13.78], [12.94, -1.96, 13.97], [5.47, -5.86, 13.91], [10.5, -6.0, 14.15], [0.23, -6.01, 14.02], [3.8, -0.58, 14.32], [9.14, -8.96, 14.3], [13.62, -0.61, 14.48], [6.55, -4.75, 14.29], [11.5, -4.98, 14.83], [1.25, -4.85, 14.38], [0.5, -3.55, 15.0], [5.8, -3.44, 14.85], [10.74, -3.6, 15.15], [3.02, -7.79, 14.97], [8.32, -7.7, 14.88], [12.73, -8.06, 15.38], [4.92, -1.06, 15.39], [10.06, -1.09, 15.48], [-0.06, -1.03, 15.4], [7.6, -5.25, 15.42], [12.17, -5.56, 16.18], [2.39, -5.33, 15.44], [0.41, -2.4, 16.14], [5.48, -2.42, 16.06], [10.48, -2.44, 16.24], [2.9, -6.7, 16.15], [8.06, -6.65, 16.08], [12.75, -7.0, 16.61], [1.84, -2.18, 16.83], [6.83, -2.14, 16.91], [11.83, -2.16, 17.07], [4.34, -6.47, 16.85], [9.41, -6.44, 16.95], [14.24, -6.78, 17.15], [4.35, -3.02, 17.05], [9.33, -2.88, 17.29], [14.32, -2.88, 17.28], [6.88, -7.2, 17.04], [11.75, -7.52, 17.76], [1.86, -7.2, 17.28], [2.98, -2.73, 17.85], [7.89, -2.72, 17.98], [12.95, -2.67, 18.1], [5.49, -7.02, 17.84], [10.3, -6.96, 18.19], [0.51, -7.02, 18.15], [2.54, -4.12, 18.53], [7.45, -4.17, 18.54], [12.46, -4.02, 18.86], [5.11, -8.46, 18.47], [9.56, -8.21, 18.87], [0.2, -8.35, 19.02], [3.17, -1.62, 19.01], [7.95, -1.74, 19.28], [13.13, -1.54, 19.23], [5.66, -5.98, 19.06], [10.49, -5.76, 19.25], [0.62, -5.77, 19.16], [4.17, -9.01, 19.67], [8.74, -9.0, 19.99], [14.06, -8.97, 20.02], [6.53, -4.8, 19.71], [11.46, -4.68, 19.94], [1.67, -4.7, 19.77], [0.87, -3.48, 20.44], [5.58, -3.69, 20.35], [10.5, -3.59, 20.64], [3.37, -7.78, 20.3], [7.73, -8.0, 20.74], [13.08, -7.84, 20.65], [5.02, -1.22, 20.85], [9.79, -1.1, 21.1], [-0.19, -1.25, 21.24], [7.48, -5.39, 20.9], [12.35, -5.4, 21.1], [2.59, -5.4, 20.88], [4.89, -6.75, 12.57], [7.63, -2.54, 12.46], [12.97, -3.26, 12.81], [3.23, -6.79, 2.18], [3.21, -2.56, 2.16], [6.19, -6.8, 2.15], [6.19, -2.55, 2.19], [9.19, -6.78, 2.21], [9.18, -2.55, 2.2], [12.18, -6.79, 2.19], [12.2, -2.53, 2.24], [0.2, -6.75, 2.2], [0.23, -2.56, 2.19], [3.21, -4.66, 4.27], [3.21, -0.44, 4.28], [6.19, -4.69, 4.28], [6.18, -0.42, 4.27], [9.18, -4.66, 4.31], [9.18, -0.44, 4.31], [12.18, -4.66, 4.31], [12.2, -0.43, 4.31], [0.23, -4.67, 4.31], [0.21, -0.42, 4.3], [3.2, -2.55, 6.38], [3.21, -6.78, 6.35], [6.2, -2.56, 6.37], [6.17, -6.78, 6.35], [9.19, -2.54, 6.38], [9.19, -6.79, 6.37], [12.2, -2.55, 6.37], [12.19, -6.77, 6.36], [0.21, -2.53, 6.39], [0.22, -6.79, 6.39], [3.23, -0.41, 8.47], [3.19, -4.64, 8.47], [6.16, -0.43, 8.44], [6.2, -4.65, 8.47], [9.18, -0.43, 8.46], [9.22, -4.66, 8.47], [12.19, -0.41, 8.48], [12.18, -4.64, 8.43], [0.23, -0.42, 8.49], [0.2, -4.62, 8.49], [3.22, -6.74, 10.57], [3.36, -2.5, 10.42], [6.19, -6.77, 10.51], [6.11, -2.49, 10.47], [9.18, -6.8, 10.46], [9.21, -2.59, 10.53], [12.15, -6.96, 10.62], [12.18, -2.35, 10.57], [0.19, -6.78, 10.49], [0.21, -2.5, 10.67], [13.54, -4.68, 10.88], [10.86, -4.64, 10.88]], "top_of_the_easiest_route_A": [[4.18, -7.83, 24.22], [4.09, -3.41, 24.14], [7.1, -7.71, 24.37], [7.38, -3.42, 23.81], [10.08, -7.59, 23.8], [10.66, -2.52, 0.08], [13.04, -7.75, 24.34], [12.87, -3.31, 23.64], [0.79, -7.56, 23.6], [1.73, -2.67, 0.03], [0.24, -2.73, 21.72], [5.24, -2.66, 21.55], [10.26, -2.48, 21.78], [2.75, -6.89, 21.5], [7.68, -6.74, 21.75], [12.79, -6.76, 21.79], [1.25, -2.55, 22.99], [6.49, -2.48, 22.59], [11.62, -2.32, 22.66], [3.7, -6.8, 22.83], [9.06, -6.65, 22.62], [14.03, -6.82, 22.89], [3.99, -3.16, 22.41], [9.15, -2.93, 22.92], [13.97, -3.56, 22.31], [6.5, -6.99, 22.83], [11.67, -7.21, 22.92], [1.38, -7.52, 21.98], [3.05, -0.23, 0.2], [3.31, -4.6, 0.14], [6.31, -0.38, 0.15], [6.32, -4.42, 0.19], [9.28, -0.2, 0.21], [9.23, -4.55, 0.22], [12.12, -0.31, 0.22], [12.22, -4.42, 0.24], [0.27, -0.23, 0.21], [0.08, -4.5, 0.21], [4.73, -4.68, 2.13], [4.7, -0.46, 2.08], [7.71, -4.67, 2.18], [7.71, -0.46, 2.17], [10.7, -4.69, 2.2], [10.69, -0.43, 2.23], [13.66, -4.66, 2.23], [13.7, -0.46, 2.15], [1.72, -4.71, 2.09], [1.69, -0.43, 2.21], [4.7, -2.56, 4.24], [4.68, -6.8, 4.23], [7.68, -2.56, 4.25], [7.7, -6.8, 4.25], [10.69, -2.55, 4.28], [10.7, -6.79, 4.28], [13.7, -2.55, 4.3], [13.67, -6.79, 4.26], [1.69, -2.56, 4.25], [1.71, -6.79, 4.24], [4.67, -0.45, 6.39], [4.69, -4.68, 6.4], [7.69, -0.45, 6.41], [7.7, -4.68, 6.4], [10.71, -0.44, 6.45], [10.71, -4.68, 6.48], [13.67, -0.44, 6.48], [13.69, -4.68, 6.45], [1.7, -0.45, 6.43], [1.71, -4.67, 6.4], [4.65, -6.81, 8.52], [4.71, -2.56, 8.42], [7.67, -6.8, 8.44], [7.68, -2.57, 8.52], [10.7, -6.79, 8.55], [10.68, -2.55, 8.5], [13.64, -6.8, 8.56], [13.71, -2.52, 8.65], [1.73, -6.79, 8.48], [1.6, -2.57, 8.71], [4.69, -4.69, 10.62], [4.65, -0.54, 11.14], [10.46, -6.66, 12.57], [7.6, -8.88, 10.63], [7.69, -4.83, 11.15], [10.56, -0.5, 11.27], [13.87, -6.26, 12.73], [13.94, -8.83, 11.3], [1.8, -4.72, 11.17], [2.12, -2.37, 12.58], [1.84, -4.14, 12.98], [7.42, -4.29, 13.0], [12.69, -4.75, 13.59], [4.6, -8.5, 13.01], [10.13, -8.44, 13.06], [13.91, -8.2, 13.09], [2.83, -1.75, 14.02], [8.11, -1.57, 13.84], [12.92, -1.94, 14.05], [5.43, -5.85, 13.91], [10.46, -5.97, 14.14], [0.14, -5.93, 13.92], [3.83, -0.57, 14.39], [9.15, -8.93, 14.32], [13.63, -0.57, 14.48], [6.52, -4.75, 14.32], [11.5, -4.93, 14.74], [1.17, -4.8, 14.36], [0.43, -3.54, 15.05], [5.79, -3.41, 14.86], [10.76, -3.55, 15.09], [3.04, -7.77, 14.98], [8.31, -7.68, 14.88], [12.75, -7.98, 15.34], [4.98, -1.01, 15.44], [10.08, -1.04, 15.51], [-0.07, -1.0, 15.43], [7.55, -5.25, 15.46], [12.25, -5.48, 16.06], [2.31, -5.34, 15.4], [0.38, -2.38, 16.17], [5.49, -2.4, 16.09], [10.49, -2.42, 16.22], [2.88, -6.66, 16.14], [8.04, -6.65, 16.09], [12.78, -6.92, 16.55], [1.82, -2.17, 16.86], [6.83, -2.15, 16.94], [11.82, -2.15, 17.07], [4.32, -6.42, 16.85], [9.38, -6.42, 16.96], [14.26, -6.72, 17.12], [4.34, -3.0, 17.05], [9.33, -2.9, 17.25], [14.31, -2.86, 17.32], [6.86, -7.21, 17.04], [11.76, -7.42, 17.7], [1.85, -7.19, 17.29], [2.97, -2.73, 17.86], [7.91, -2.73, 17.99], [12.93, -2.66, 18.12], [5.46, -7.01, 17.83], [10.3, -6.94, 18.18], [0.5, -7.01, 18.14], [2.54, -4.13, 18.53], [7.47, -4.18, 18.55], [12.44, -4.03, 18.86], [5.07, -8.44, 18.45], [9.61, -8.22, 18.86], [0.16, -8.34, 18.99], [3.16, -1.64, 19.03], [8.0, -1.74, 19.27], [13.09, -1.54, 19.26], [5.66, -5.98, 19.06], [10.47, -5.76, 19.27], [0.62, -5.77, 19.17], [4.16, -9.01, 19.67], [8.77, -8.99, 19.98], [14.05, -8.97, 20.02], [6.54, -4.8, 19.71], [11.45, -4.68, 19.94], [1.67, -4.7, 19.77], [0.87, -3.48, 20.45], [5.58, -3.69, 20.35], [10.49, -3.58, 20.64], [3.36, -7.78, 20.31], [7.75, -7.99, 20.72], [13.07, -7.84, 20.65], [5.03, -1.22, 20.84], [9.81, -1.09, 21.1], [-0.18, -1.25, 21.23], [7.47, -5.38, 20.91], [12.34, -5.4, 21.1], [2.6, -5.4, 20.88], [4.9, -6.78, 12.58], [7.66, -2.56, 12.54], [12.92, -3.14, 12.81], [3.22, -6.8, 2.18], [3.2, -2.57, 2.16], [6.19, -6.81, 2.15], [6.19, -2.56, 2.18], [9.19, -6.78, 2.22], [9.19, -2.56, 2.2], [12.18, -6.79, 2.2], [12.2, -2.54, 2.25], [0.19, -6.76, 2.2], [0.22, -2.56, 2.19], [3.2, -4.67, 4.27], [3.2, -0.46, 4.28], [6.2, -4.7, 4.28], [6.19, -0.44, 4.28], [9.2, -4.68, 4.32], [9.19, -0.45, 4.31], [12.18, -4.67, 4.33], [12.19, -0.44, 4.34], [0.21, -4.68, 4.31], [0.2, -0.44, 4.3], [3.18, -2.58, 6.37], [3.2, -6.8, 6.35], [6.2, -2.57, 6.34], [6.18, -6.8, 6.35], [9.19, -2.57, 6.38], [9.2, -6.8, 6.38], [12.2, -2.57, 6.42], [12.19, -6.79, 6.4], [0.21, -2.55, 6.42], [0.2, -6.81, 6.36], [3.2, -0.46, 8.46], [3.21, -4.68, 8.46], [6.17, -0.45, 8.43], [6.2, -4.68, 8.45], [9.16, -0.45, 8.48], [9.19, -4.68, 8.49], [12.17, -0.43, 8.54], [12.21, -4.68, 8.57], [0.23, -0.41, 8.52], [0.24, -4.71, 8.44], [3.14, -6.83, 10.57], [3.31, -2.58, 10.47], [6.16, -6.8, 10.5], [6.19, -2.55, 10.52], [9.12, -6.84, 10.47], [9.15, -2.54, 10.55], [12.15, -6.85, 10.67], [12.06, -2.41, 10.6], [0.19, -6.63, 10.51], [14.29, -3.82, 10.76], [1.54, -9.05, 10.83], [10.61, -4.66, 10.83]]}, "run_times": ["search for forms and paths on the learned potential PET-MAD (227 atoms): 22,633 s on 16 vCPUs (AMD EPYC).", "r²SCAN relaxations of forms, paths and saddles in the DFT code, 37 runs (227 atoms): 295 to 14,385 s each on 16 vCPUs (AMD EPYC, AMD EPYC 9755, Intel Xeon, Intel Xeon 6975P-C, Intel Xeon Platinum 8488C).", "search for forms and paths on the learned potential PET-MAD, 10 runs (127 to 227 atoms): 4 to 1,347 s each on 8 vCPUs (AMD EPYC, Intel Xeon).", "r²SCAN single point, with a search for lower electronic states, in the DFT code, 28 runs (127 to 432 atoms): 36 to 180 s each on one H100.", "PBEsol stresses of the perfect crystal, for its lattice, in the DFT code (2 atoms): 8 s on 16 vCPUs (AMD EPYC).", "PBEsol single point, with a search for lower electronic states, in the DFT code, 4 runs (227 to 228 atoms): 29 to 33 s each on one H100.", "RPBE stresses of the perfect crystal, for its lattice, in the DFT code (2 atoms): 8 s on 16 vCPUs (AMD EPYC).", "RPBE single point, with a search for lower electronic states, in the DFT code, 4 runs (227 to 228 atoms): 33 to 39 s each on one H100.", "r²SCAN relaxations of forms, paths and saddles in the DFT code, 8 runs (127 atoms): 370 to 980 s each on 8 vCPUs (AMD EPYC, Intel Xeon).", "r²SCAN single point, with a search for lower electronic states, in the DFT code, 8 runs (127 atoms): 35 to 44 s each on one H200.", "PBEsol single point, with a search for lower electronic states, in the DFT code, 2 runs (127 atoms): 25 to 30 s each on one H200.", "RPBE single point, with a search for lower electronic states, in the DFT code, 2 runs (127 atoms): 21 to 22 s each on one H200.", "r²SCAN single point, with a search for lower electronic states, in the DFT code (128 atoms): 322 s on 16 vCPUs (AMD EPYC).", "PBEsol single point, with a search for lower electronic states, in the DFT code (128 atoms): 115 s on 16 vCPUs (AMD EPYC).", "RPBE single point, with a search for lower electronic states, in the DFT code (128 atoms): 113 s on 16 vCPUs (AMD EPYC).", "r²SCAN relaxation (127 atoms): 120 s on 8 vCPUs (AMD EPYC).", "r²SCAN relaxation (431 atoms): 20 s on one H100."]}